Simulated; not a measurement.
{"formula": "RuPd8", "space_group": "I4/mmm", "property": "magnetic ground state among collinear orders", "method": {"name": "r²SCAN", "program": "dft", "known_error": "On metals with no moment on V to Ni or in an f shell in our tests, it told rightly whether a magnet has a net moment or is an antiferromagnet in 4 of 7, gave moments to 7 of 18 that have no magnetic order, and made weak magnets' moments several times too large. Its competing phases and elements may have used any of our builds. Put on one zero, their energies agreed within 0.13 meV per atom in nine of ten, but about one magnetic run in fifty ended in another state."}, "notes": ["The moments are spins alone, and a site's is that within a sphere whose radius is about 0.4 of its atom's shortest bond.", "A label such as Pd1 counts that element's sites, in the structure's order.", "r²SCAN can give a metal moments that are too large, or that the real one lacks, and can choose the wrong order."], "caution": "Some of these results are doubtful; see the notes after them.", "structure": {"cell": {"a": 8.308, "c": 3.902}, "sites": [["Ru", "2a", 0, 0, 0], ["Pd", "8h", 0.3357, 0.3357, 0], ["Pd", "8i", 0.3314, 0, 0]], "relaxed_in": "r²SCAN", "starting_structure": "a guess, made by putting other elements into a structure that a learned potential had relaxed, and scaling its cell"}, "values": {"magnetic_order": "ferromagnetic", "kind_of_order_is_decided_in_this_method": true, "net_moment_μB_per_formula_unit": 5.58, "magnetisation_T": 0.48, "site_moments_μB": {"Ru": 2.39, "Pd1": 0.41, "Pd2": 0.42}, "spin_polarisation_at_fermi_level_percent": -45, "list_of_orders": [{"order": "parallel spins", "energy_meV_per_magnetic_atom": 0}, {"order": "spins opposed in none of the Ru–Ru pairs at 3.90 Å and 1/4 at 6.19 Å", "energy_meV_per_magnetic_atom": 75}, {"order": "spins opposed in none of the Ru–Ru pairs at 3.90 Å and half at 6.19 Å", "energy_meV_per_magnetic_atom": 143}, {"order": "spins opposed in none of the Ru–Ru pairs at 3.90 Å and all at 6.19 Å", "energy_meV_per_magnetic_atom": 153}, {"order": "spins opposed in all of the Ru–Ru pairs at 3.90 Å and half at 6.19 Å", "energy_meV_per_magnetic_atom": 208}]}, "ground_state": {"method": "r²SCAN", "program": "dft", "energy_above_hull_meV_per_atom": 36}, "notes_on_the_results": {"notes": ["By their coarse meshes of k-points, the list's energies can be several meV off.", "The polarisation is averaged over about 0.1 eV, and is negative since it favours the minority spin.", "This is the lowest state found from seven collinear starts. The list's distances and energies, per Ru, are from rougher runs with fewer k-points, on the structure relaxed from parallel spins. With the two compared states relaxed and with the full k-points, the best other state of short period (spins opposed in none of the pairs at 3.90 Å and half at 6.19 Å) lies 141 meV per Ru higher. An order that turns over less often, as with two layers up and two down, or unevenly, as with one spin in four, lies closer to parallel spins, at +75 meV per Ru in the rougher runs, but isn't counted as the best other state. The list leaves out the state without moments, which lies at +567.", "The ground state leaves out spin–orbit coupling, which is strong on Ru, and can change or remove the moments, and with them the order and any gap."]}}